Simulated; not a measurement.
{"formula": "V12Rh3Ir", "space_group": "Pmmm", "property": "Bader charges", "method": {"name": "r²SCAN, with Bader's analysis of the density", "program": "our DFT code", "known_error": "In our tests on over 100 crystals, our DFT code's and VASP's mean charges of an element differed by 0.01 e in the median, and by about 0.3 e at most, in perchlorates, where our DFT code's match a calculation with all the electrons."}, "notes": ["Sites are numbered by element in the order of the structure's list, and are given only where an element's atoms differ by 0.05 e or more.", "A Bader charge is not an oxidation state: in a salt it's usually smaller, and in an alloy it also counts how the atoms share the space.", "Our own script averages the atoms' charges, and gives any maximum of the density on a bond between two like atoms of a non-metal or metalloid to those atoms.", "Electrons between the atoms, as in an electride, count as an atom's unless the density has a maximum there.", "The values leave out spin–orbit coupling."], "structure": {"cell": {"a": 4.749, "b": 4.75, "c": 9.498}, "sites": [["V", "2i", 0.25, 0, 0], ["V", "2j", 0.25, 0, 0.5], ["V", "2r", 0, 0.5, 0.1246], ["V", "2r", 0, 0.5, 0.3745], ["V", "4v", 0.5, 0.25, 0.2504], ["Rh", "1f", 0.5, 0.5, 0], ["Rh", "2q", 0, 0, 0.2495], ["Ir", "1h", 0.5, 0.5, 0.5]], "relaxed_in": "r²SCAN", "starting_structure": "a guess, made by putting other elements into another crystal's structure, and relaxing or resizing it with learned potentials"}, "values": {"mean_charges_e": {"V": 0.71, "Rh": -2.02, "Ir": -2.44}, "charges_of_unlike_sites_e": {"V1": 0.68, "V2": 0.74, "V3": 0.67, "V4": 0.74, "V5": 0.71}, "mean_basin_volumes_Å3": {"V": 10.8, "Rh": 20.5, "Ir": 22.6}}, "ground_state": {"method": "r²SCAN", "program": "our DFT code", "energy_above_hull_meV_per_atom": 1, "magnetic_order": "none"}, "run_times": {"this_property": ["Our DFT code, r²SCAN single point with Bader charges (16 atoms, 448 k-points): 35 s on 16 vCPUs (Intel Xeon)."]}}